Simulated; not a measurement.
{"formula": "Ba5Ta2O10", "space_group": "Cmc2_1", "property": "Bader charges", "method": {"name": "r²SCAN, with Bader's analysis of the density", "program": "our DFT code", "known_error": "In our tests on over 100 crystals, our DFT code's and VASP's mean charges of an element differed by 0.01 e in the median, and by about 0.3 e at most, in perchlorates, where our DFT code's match a calculation with all the electrons."}, "notes": ["Sites are numbered by element in the order of the structure's list, and are given only where an element's atoms differ by 0.05 e or more.", "A Bader charge is not an oxidation state: in a salt it's usually smaller, and in an alloy it also counts how the atoms share the space.", "Our own script averages the atoms' charges, and gives any maximum of the density on a bond between two like atoms of a non-metal or metalloid to those atoms.", "The values leave out spin–orbit coupling.", "The remaining notes are on the crystal's structure and ground state.", "In a wide-gap oxide of Ti, V, Nb, Ta, Mo or W, the gap in r²SCAN is typically 0 to 15% below the measured edge of absorption, by our tests."], "values": {"mean_charges_e": {"Ba": 1.57, "Ta": 2.9, "O": -1.37}, "charges_of_unlike_sites_e": {"Ba1": 1.57, "Ba2": 1.57, "Ba3": 1.54, "Ba4": 1.63, "Ba5": 1.56, "O1": -1.46, "O2": -1.39, "O3": -1.33, "O4": -1.36, "O5": -1.39, "O6": -1.35, "O7": -1.33}, "mean_basin_volumes_Å3": {"Ba": 24.2, "Ta": 9.0, "O": 15.3}}, "structure": {"cell": {"a": 6.058, "b": 10.594, "c": 18.192}, "sites": [["Ba", "4a", 0, -0.0014, 0], ["Ba", "4a", 0, 0.0067, 0.2686], ["Ba", "4a", 0, 0.3138, 0.1122], ["Ba", "4a", 0, 0.3256, 0.8854], ["Ba", "4a", 0, 0.3442, 0.6567], ["Ta", "4a", 0, 0.3328, 0.4637], ["Ta", "4a", 0, 0.3434, 0.3033], ["O", "4a", 0, 0.0718, 0.1334], ["O", "4a", 0, 0.1941, 0.3734], ["O", "4a", 0, 0.475, 0.5259], ["O", "4a", 0, 0.4863, 0.7651], ["O", "8b", 0.2198, 0.4078, 0.3882], ["O", "8b", 0.2299, 0.2368, 0.5094], ["O", "8b", 0.2389, 0.2851, 0.2451]], "relaxed_in": "r²SCAN", "starting_structure": "a guess, made by putting other elements into another crystal's structure, and relaxing or resizing it with learned potentials"}, "ground_state": {"method": "r²SCAN", "program": "our DFT code", "energy_above_hull_meV_per_atom": 5, "magnetic_order": "none"}, "run_times": {"this_property": ["Our DFT code, r²SCAN single point with Bader charges (34 atoms, 72 k-points): 32 s on 16 vCPUs (AMD EPYC)."]}}